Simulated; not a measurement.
{"formula": "K10SrSn12", "space_group": "I-43m", "property": "Bader charges", "method": {"name": "r²SCAN, with Bader's analysis of the density", "program": "our DFT code", "known_error": "In our tests on over 100 crystals, our DFT code's and VASP's mean charges of an element differed by 0.01 e in the median, and by about 0.3 e at most, in perchlorates, where our DFT code's match a calculation with all the electrons."}, "notes": ["A Bader charge is not an oxidation state: in a salt it's usually smaller, and in an alloy it also counts how the atoms share the space.", "Our own script averages the atoms' charges, and gives any maximum of the density on a bond between two like atoms of a non-metal or metalloid to those atoms.", "The values leave out spin–orbit coupling.", "The remaining notes are on the crystal's structure and ground state.", "The gap in r²SCAN is typically 20 to 30% too narrow, by our tests."], "values": {"mean_charges_e": {"K": 0.75, "Sr": 1.31, "Sn": -0.74}, "mean_basin_volumes_Å3": {"K": 26.5, "Sr": 20.1, "Sn": 50.1}}, "structure": {"cell": {"a": 12.103}, "sites": [["K", "8c", 0.201, 0.201, 0.201], ["K", "12d", 0.25, 0.5, 0], ["Sr", "2a", 0, 0, 0], ["Sn", "24g", 0.0857, 0.0857, 0.7374]], "relaxed_in": "r²SCAN", "starting_structure": "a guess, made by putting other elements into another crystal's structure, and relaxing or resizing it with learned potentials"}, "ground_state": {"method": "r²SCAN", "program": "our DFT code", "energy_above_hull_meV_per_atom": 0, "magnetic_order": "none"}, "run_times": {"this_property": ["Our DFT code, r²SCAN single point with Bader charges (23 atoms, 4×4×4 k-mesh): 58 s on 4 vCPUs (Intel Xeon)."]}}